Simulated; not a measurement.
{"subject": "Diffusion of Ti along the Σ3 (112)[1-10] symmetric tilt boundary of Rh (fcc)", "series": ["Solutes and the host's own atoms diffusing along the Σ3 (112)[1-10] symmetric tilt boundary of Rh (fcc), in which the moving element changes", "Diffusion of Ti along grain boundaries of Rh (fcc), in which the boundary changes", "Diffusion of Ti along the Σ3 (112)[1-10] symmetric tilt boundary of metals, in which the host changes"], "method": "Plane-wave PAW r²SCAN, at a cutoff of 450 eV, with no spin–orbit coupling, zero-point energy, tunnelling or entropy. The periodic cell has 128 sites and one defect, 8.5 Å from its images. Its size is fixed, as are the atoms at its second boundary, 12.6 Å away. The perfect crystal's cell has 108 sites, and meshes that are about as dense. A learned potential proposed the defect's forms and the hops between them, some of several atoms at once, within about 4.5 Å of the boundary. An optimiser of ours then relaxed on r²SCAN's forces the forms that might be lowest, and the forms and saddles of the lowest routes, aiming at 0.03 eV/Å, on 5 k-points and with a Gaussian smearing of 0.25 eV. Those runs had no spin. Hops in which atoms pass from site to site in a ring round the cell were left out. Each relaxed hop was traced from end to end, in steps that move no atom by more than about 1 Å, so a short one may have no points but its ends and its top. No frequencies were calculated. Each energy is a single point on 33 k-points, with a search for lower electronic states, extrapolated from a smearing of 0.15 eV. There the program solves a few k-points and interpolates to the rest, and the search's trials take a coarser mesh. The other methods are such single points on r²SCAN's deciding structures, on 33 k-points, scaled to their own volume of Rh: PBEsol (360 eV, lengths × 0.9943) and RPBE (360 eV, lengths × 1.0142). Lengths, charges and moments are r²SCAN's. A route is a chain of hops that carries Ti on without end, at least partly along the named direction, and its migration barrier is its highest point over that defect's lowest form. A guest and its vacancy or extra atom travel together, within about half the cell's width, so routes on which they part are left out. Each activation energy counts from the lowest state in its own cell, so where the boundary binds the mover it can have a higher one than the crystal and still carry more. An activation energy adds the cost of forming that defect from the lowest state of Ti in the same cell, with the host's atoms taken from or given to the perfect crystal.", "known_errors": "In random cases without a gap, a second search, twice as hard and on another potential, changed the easiest direction's value by 0.03 eV on average (2% of the mean value), and by over 0.1 eV in 4 of 32, and the other direction's by 0.02 eV on average (1% of the mean value), and by over 0.1 eV in 3 of 32. In tests, mostly of metals' grain boundaries, a new search in a cell of about twice the area changed the easiest direction's value by 0.15 eV on average (8% of the mean value), and by over 0.1 eV in 7 of 12, and the other direction's by 0.13 eV on average (6% of the mean value), and by over 0.1 eV in 3 of 11. One ordered boundary or interface at 0 K isn't a real one, which is more disordered and has many routes.", "lab_check": "This sort missed its lab check, of activation energies in metals. Differences between guests in one metal were off by 0.41 eV, or 148% of their measured size. Differences between metals' self-diffusion were off by 0.50 eV, or 54% of their measured size. Most guests' measurements are of the triple product, which includes segregation, and were compared with the route's top over the guest in the perfect crystal. The median of three of our higher-energy boundaries stood for a polycrystal. Each was taken in its easiest direction, though a real polycrystal needs the harder ones too.", "clean_boundary": {"method": "r²SCAN", "crystal": "fcc", "sigma": 3, "disorientation_deg": 60.0, "energy_J_m2": 0.969, "excess_volume_A": 0.21, "work_of_separation_J_m2": 4.25, "roomiest_hole_radius_A": 2.03, "roomiest_hole_radius_in_the_bulk_A": 1.9, "repeat_in_coincidence_cells": 1, "found_by": "A search of 2,551 trials on interatomic potentials, ranked by the learned PET-MAD, varied the grains' slide, the boundary's number of atoms and its repeat, at the crystal's composition. r²SCAN relaxed the lowest candidates, and this is the lowest of those that ended soundly, or the simplest that ties with it."}, "in_the_perfect_crystal": [{"defect": "Ti on a site", "searched": {"PET-MAD": {"starts": 5, "forms": 1}, "r²SCAN": {"forms": 1}}, "forms": [{"form": "A", "Ti": {"neighbours_A": {"Rh": [2.67, 2.67, 2.67, 2.67, 2.67, 2.67, 2.67, 2.68, 2.68, 2.68, 2.68, 2.68]}, "next_atom_beyond_those_A": 3.79, "Voronoi_volume_A3": 13.5, "from_the_nearest_Rh_site_A": 0.0, "Bader_charge_e": 1.55}, "over_the_lowest_form_eV": {"r²SCAN": 0.0}}], "lowest_form_over_the_lowest_state_of_Ti_here_eV": {"r²SCAN": 0.0, "PBEsol": 0.0, "RPBE": 0.0}}, {"defect": "Ti in place of Rh, with one Rh vacancy", "searched": {"PET-MAD": {"starts": 20, "forms": 6, "paths": 15}, "r²SCAN": {"forms": 5, "paths": 3, "further_tops_looked_at": 3}}, "forms": [{"form": "A", "Ti": {"neighbours_A": {"Rh": [2.65, 2.65, 2.65, 2.65, 2.68, 2.68, 2.68, 2.69, 2.7, 2.7, 2.7, 2.74]}, "next_atom_beyond_those_A": 3.75, "Voronoi_volume_A3": 13.6, "from_the_nearest_Rh_site_A": 0.05, "Bader_charge_e": 1.56}, "emptiest_Rh_site_before_it_was_emptied": {"neighbours_A": {"Rh": [2.69, 2.69, 2.69, 2.69, 2.69, 2.69, 2.69, 2.69, 2.69, 2.69, 2.69, 2.69]}, "next_atom_beyond_those_A": 3.8, "Voronoi_volume_A3": 13.7}, "nearest_atom_to_that_site_now_A": 2.64, "Ti_to_that_A": 5.32, "over_the_lowest_form_eV": {"r²SCAN": 0.0}}, {"form": "B", "Ti": {"neighbours_A": {"Rh": [2.67, 2.68, 2.68, 2.68, 2.68, 2.68, 2.68, 2.68, 2.68, 2.68, 2.68, 2.68]}, "next_atom_beyond_those_A": 3.79, "Voronoi_volume_A3": 13.6, "from_the_nearest_Rh_site_A": 0.0, "Bader_charge_e": 1.56}, "emptiest_Rh_site_before_it_was_emptied": {"neighbours_A": {"Rh": [2.69, 2.69, 2.69, 2.69, 2.69, 2.69, 2.69, 2.69, 2.69, 2.69, 2.69, 2.69]}, "next_atom_beyond_those_A": 3.8, "Voronoi_volume_A3": 13.7}, "nearest_atom_to_that_site_now_A": 2.63, "Ti_to_that_A": 7.11, "over_the_lowest_form_eV": {"r²SCAN": 0.05}}, {"form": "C", "Ti": {"neighbours_A": {"Rh": [2.61, 2.62, 2.62, 2.62, 2.67, 2.67, 2.72, 2.72, 2.72, 2.72, 2.76]}, "next_atom_beyond_those_A": 3.69, "Voronoi_volume_A3": 14.6, "from_the_nearest_Rh_site_A": 0.1, "Bader_charge_e": 1.55}, "emptiest_Rh_site_before_it_was_emptied": {"neighbours_A": {"Rh": [2.69, 2.69, 2.69, 2.69, 2.69, 2.69, 2.69, 2.69, 2.69, 2.69, 2.69, 2.69]}, "next_atom_beyond_those_A": 3.8, "Voronoi_volume_A3": 13.7}, "nearest_atom_to_that_site_now_A": 2.59, "Ti_to_that_A": 2.59, "over_the_lowest_form_eV": {"r²SCAN": 0.17}}], "lowest_form_over_the_lowest_state_of_Ti_here_eV": {"r²SCAN": 1.72, "PBEsol": 1.97, "RPBE": 1.62}, "main_hops": [{"hop": 1, "between_forms": ["C", "C"], "atoms_that_move_A": [["Ti", 2.49]], "Ti_at_the_top": {"neighbours_A": {"Rh": [2.4, 2.41, 2.41, 2.41]}, "next_atom_beyond_those_A": 2.93, "Voronoi_volume_A3": 16.9, "Bader_charge_e": 1.55}, "top_over_its_two_ends_eV": {"r²SCAN": [1.1, 1.1]}, "top_over_the_lowest_form_eV": {"r²SCAN": 1.27}}, {"hop": 2, "between_forms": ["C", "C"], "atoms_that_move_A": [["Rh", 2.62]], "Rh_at_the_top": {"neighbours_A": {"Ti": [2.34], "Rh": [2.47, 2.49, 2.57, 2.81, 2.82, 3.02, 3.02]}, "next_atom_beyond_those_A": 3.42, "Voronoi_volume_A3": 17.2, "Bader_charge_e": -0.13}, "top_over_its_two_ends_eV": {"r²SCAN": [1.83, 1.83]}, "top_over_the_lowest_form_eV": {"r²SCAN": 2.0}}], "lowest_route_in_any_direction": {"hops_in_a_repeat": 4, "repeat_A": 2.69, "highest_hop": 2, "migration_barrier_eV": {"r²SCAN": 2.0, "PBEsol": 2.11, "RPBE": 1.84}}}, {"defect": "Ti as an interstitial, or on a site beside an interstitial Rh atom", "not_calculated": "The learned potential put this defect's forms, and any routes that it found, over 1 eV above another's."}], "at_the_boundary": [{"defect": "Ti on a site", "searched": {"PET-MAD": {"starts": 22, "forms": 6}, "r²SCAN": {"forms": 5}}, "forms": [{"form": "A", "Ti": {"height_A": 4.28, "neighbours_A": {"Rh": [2.63, 2.63, 2.63, 2.67, 2.67, 2.68, 2.68, 2.71, 2.71, 2.73, 2.73, 2.75]}, "next_atom_beyond_those_A": 3.65, "Voronoi_volume_A3": 13.6, "from_the_nearest_Rh_site_A": 0.06, "Bader_charge_e": 1.56}, "over_the_lowest_form_eV": {"r²SCAN": 0.0}}], "lowest_form_over_the_lowest_state_of_Ti_here_eV": {"r²SCAN": 0.0, "PBEsol": 0.0, "RPBE": 0.0}}, {"defect": "Ti in place of Rh, with one Rh vacancy", "searched": {"PET-MAD": {"starts": 148, "forms": 120, "paths": 284}, "r²SCAN": {"forms": 14, "paths": 12, "further_tops_looked_at": 8}}, "forms": [{"form": "A", "Ti": {"height_A": 4.22, "neighbours_A": {"Rh": [2.63, 2.63, 2.64, 2.67, 2.67, 2.67, 2.68, 2.69, 2.69, 2.77, 2.77, 2.83]}, "next_atom_beyond_those_A": 3.61, "Voronoi_volume_A3": 13.8, "from_the_nearest_Rh_site_A": 0.13, "Bader_charge_e": 1.56}, "emptiest_Rh_site_before_it_was_emptied": {"height_A": 1.35, "neighbours_A": {"Rh": [2.59, 2.59, 2.64, 2.64, 2.64, 2.66, 2.66, 2.67, 2.67, 2.69, 2.69]}, "next_atom_beyond_those_A": 3.71, "Voronoi_volume_A3": 13.8}, "nearest_atom_to_that_site_now_A": 2.47, "Ti_to_that_A": 5.2, "over_the_lowest_form_eV": {"r²SCAN": 0.0}}, {"form": "B", "Ti": {"height_A": 1.72, "neighbours_A": {"Rh": [2.55, 2.65, 2.65, 2.67, 2.67, 2.7, 2.7, 2.9, 2.9, 2.94]}, "next_atom_beyond_those_A": 3.41, "Voronoi_volume_A3": 16.4, "from_the_nearest_Rh_site_A": 0.26, "Bader_charge_e": 1.56}, "emptiest_Rh_site_before_it_was_emptied": {"height_A": 0.53, "neighbours_A": {"Rh": [2.59, 2.59, 2.64, 2.64, 2.65, 2.65, 2.66, 2.69, 2.69, 2.72]}, "next_atom_beyond_those_A": 3.46, "Voronoi_volume_A3": 14.6}, "nearest_atom_to_that_site_now_A": 2.53, "Ti_to_that_A": 2.53, "over_the_lowest_form_eV": {"r²SCAN": 0.29}}, {"form": "C", "Ti": {"height_A": 1.15, "neighbours_A": {"Rh": [2.47, 2.58, 2.59, 2.65, 2.67, 2.73, 2.73, 2.74, 2.77, 2.8]}, "next_atom_beyond_those_A": 3.51, "Voronoi_volume_A3": 15.6, "from_the_nearest_Rh_site_A": 0.21, "Bader_charge_e": 1.53}, "emptiest_Rh_site_before_it_was_emptied": {"height_A": 0.53, "neighbours_A": {"Rh": [2.59, 2.59, 2.64, 2.64, 2.65, 2.65, 2.66, 2.69, 2.69, 2.72]}, "next_atom_beyond_those_A": 3.46, "Voronoi_volume_A3": 14.6}, "nearest_atom_to_that_site_now_A": 2.4, "Ti_to_that_A": 2.4, "over_the_lowest_form_eV": {"r²SCAN": 0.42}}, {"form": "D", "Ti": {"height_A": 0.37, "neighbours_A": {"Rh": [2.49, 2.54, 2.65, 2.65, 2.68, 2.7, 2.79, 2.81, 2.81, 3.15]}, "next_atom_beyond_those_A": 3.57, "Voronoi_volume_A3": 16.2, "from_the_nearest_Rh_site_A": 0.25, "Bader_charge_e": 1.53}, "emptiest_Rh_site_before_it_was_emptied": {"height_A": 1.35, "neighbours_A": {"Rh": [2.59, 2.59, 2.64, 2.64, 2.64, 2.66, 2.66, 2.67, 2.67, 2.69, 2.69]}, "next_atom_beyond_those_A": 3.71, "Voronoi_volume_A3": 13.8}, "nearest_atom_to_that_site_now_A": 2.34, "Ti_to_that_A": 2.34, "over_the_lowest_form_eV": {"r²SCAN": 0.43}}, {"form": "E", "Ti": {"height_A": 1.88, "neighbours_A": {"Rh": [2.61, 2.63, 2.65, 2.66, 2.67, 2.69, 2.69, 2.7, 2.76, 2.78, 2.82]}, "next_atom_beyond_those_A": 3.67, "Voronoi_volume_A3": 14.6, "from_the_nearest_Rh_site_A": 0.09, "Bader_charge_e": 1.54}, "emptiest_Rh_site_before_it_was_emptied": {"height_A": 1.35, "neighbours_A": {"Rh": [2.59, 2.59, 2.64, 2.64, 2.64, 2.66, 2.66, 2.67, 2.67, 2.69, 2.69]}, "next_atom_beyond_those_A": 3.71, "Voronoi_volume_A3": 13.8}, "nearest_atom_to_that_site_now_A": 2.45, "Ti_to_that_A": 3.66, "over_the_lowest_form_eV": {"r²SCAN": 0.43}}, {"form": "F", "Ti": {"height_A": 0.47, "neighbours_A": {"Rh": [2.54, 2.57, 2.62, 2.66, 2.67, 2.67, 2.68, 2.68, 2.7, 2.7]}, "next_atom_beyond_those_A": 3.38, "Voronoi_volume_A3": 14.5, "from_the_nearest_Rh_site_A": 0.07, "Bader_charge_e": 1.53}, "emptiest_Rh_site_before_it_was_emptied": {"height_A": 0.53, "neighbours_A": {"Rh": [2.59, 2.59, 2.64, 2.64, 2.65, 2.65, 2.66, 2.69, 2.69, 2.72]}, "next_atom_beyond_those_A": 3.46, "Voronoi_volume_A3": 14.6}, "nearest_atom_to_that_site_now_A": 2.5, "Ti_to_that_A": 4.34, "over_the_lowest_form_eV": {"r²SCAN": 0.49}}, {"form": "G", "Ti": {"height_A": 1.87, "neighbours_A": {"Rh": [2.62, 2.63, 2.67, 2.69, 2.71, 2.71, 2.74, 2.74, 2.8, 2.89]}, "next_atom_beyond_those_A": 3.53, "Voronoi_volume_A3": 16.5, "from_the_nearest_Rh_site_A": 0.15, "Bader_charge_e": 1.55}, "emptiest_Rh_site_before_it_was_emptied": {"height_A": 1.97, "neighbours_A": {"Rh": [2.66, 2.67, 2.67, 2.69, 2.69, 2.69, 2.69, 2.72, 2.72, 2.72, 2.77]}, "next_atom_beyond_those_A": 3.74, "Voronoi_volume_A3": 14.8}, "nearest_atom_to_that_site_now_A": 2.6, "Ti_to_that_A": 2.64, "over_the_lowest_form_eV": {"r²SCAN": 0.62}}], "lowest_form_over_the_lowest_state_of_Ti_here_eV": {"r²SCAN": 1.44, "PBEsol": 1.61, "RPBE": 1.34}, "main_hops": [{"hop": 1, "between_forms": ["D", "C"], "atoms_that_move_A": [["Ti", 2.16]], "Ti_at_the_top": {"height_A": 0.23, "neighbours_A": {"Rh": [2.33, 2.46, 2.56, 2.65, 2.68]}, "next_atom_beyond_those_A": 2.99, "Voronoi_volume_A3": 17.4, "Bader_charge_e": 1.54}, "top_over_its_two_ends_eV": {"r²SCAN": [0.42, 0.43]}, "top_over_the_lowest_form_eV": {"r²SCAN": 0.85}}, {"hop": 2, "between_forms": ["G", "G"], "atoms_that_move_A": [["Ti", 2.59]], "Ti_at_the_top": {"height_A": 1.38, "neighbours_A": {"Rh": [2.47, 2.51, 2.6, 2.64, 2.7, 2.75, 2.77, 2.91]}, "next_atom_beyond_those_A": 3.53, "Voronoi_volume_A3": 18.0, "Bader_charge_e": 1.54}, "top_over_its_two_ends_eV": {"r²SCAN": [0.34, 0.34]}, "top_over_the_lowest_form_eV": {"r²SCAN": 0.96}}, {"hop": 3, "between_forms": ["one that isn't listed", "G"], "atoms_that_move_A": [["Rh", 2.76]], "Rh_at_the_top": {"height_A": 0.29, "neighbours_A": {"Rh": [2.53, 2.56, 2.6, 2.61, 2.62, 2.82, 2.85, 3.02], "Ti": [3.09]}, "next_atom_beyond_those_A": 3.42, "Voronoi_volume_A3": 17.5, "Bader_charge_e": -0.03}, "top_over_the_lowest_form_eV": {"r²SCAN": 1.14}}, {"hop": 4, "between_forms": ["one that isn't listed", "one that isn't listed"], "atoms_that_move_A": [["Rh", 2.72]], "Rh_at_the_top": {"height_A": 0.19, "neighbours_A": {"Ti": [2.52], "Rh": [2.55, 2.6, 2.62, 2.64, 2.76, 2.85, 3.1]}, "next_atom_beyond_those_A": 3.24, "Voronoi_volume_A3": 17.7, "Bader_charge_e": -0.12}, "top_over_the_lowest_form_eV": {"r²SCAN": 1.14}}, {"hop": 5, "between_forms": ["one that isn't listed", "E"], "atoms_that_move_A": [["Rh", 2.39]], "Rh_at_the_top": {"height_A": 0.42, "neighbours_A": {"Rh": [2.46, 2.52, 2.57, 2.58, 2.67, 2.74], "Ti": [3.01]}, "next_atom_beyond_those_A": 3.12, "Voronoi_volume_A3": 17.3, "Bader_charge_e": -0.01}, "top_over_the_lowest_form_eV": {"r²SCAN": 1.18}}, {"hop": 6, "between_forms": ["B", "E"], "atoms_that_move_A": [["Rh", 2.44]], "Rh_at_the_top": {"height_A": 0.36, "neighbours_A": {"Ti": [2.45], "Rh": [2.48, 2.52, 2.58, 2.74, 2.74]}, "next_atom_beyond_those_A": 3.05, "Voronoi_volume_A3": 17.1, "Bader_charge_e": -0.15}, "top_over_its_two_ends_eV": {"r²SCAN": [0.9, 0.76]}, "top_over_the_lowest_form_eV": {"r²SCAN": 1.2}}, {"hop": 7, "between_forms": ["D", "F"], "atoms_that_move_A": [["Rh", 2.43]], "Rh_at_the_top": {"height_A": 0.39, "neighbours_A": {"Rh": [2.46, 2.52, 2.56, 2.57, 2.68, 2.73, 2.98], "Ti": [2.95]}, "next_atom_beyond_those_A": 3.26, "Voronoi_volume_A3": 17.1, "Bader_charge_e": -0.05}, "top_over_its_two_ends_eV": {"r²SCAN": [0.78, 0.72]}, "top_over_the_lowest_form_eV": {"r²SCAN": 1.21}}, {"hop": 8, "between_forms": ["one that isn't listed", "one that isn't listed"], "atoms_that_move_A": [["Rh", 2.49]], "Rh_at_the_top": {"height_A": 0.39, "neighbours_A": {"Ti": [2.36], "Rh": [2.58, 2.6, 2.61, 2.67, 2.72, 2.98, 2.99]}, "next_atom_beyond_those_A": 3.34, "Voronoi_volume_A3": 17.2, "Bader_charge_e": -0.17}, "top_over_the_lowest_form_eV": {"r²SCAN": 1.22}}], "lowest_route_along_[1-10]": {"hops_in_a_repeat": 7, "repeat_A": {"[1-10]": 2.69, "[11-1]": 0.0}, "highest_hop": 6, "migration_barrier_eV": {"r²SCAN": 1.2, "PBEsol": 1.21, "RPBE": 1.07}}, "lowest_route_along_[11-1]": {"hops_in_a_repeat": 16, "repeat_A": {"[1-10]": 0.0, "[11-1]": 6.58}, "highest_hop": 8, "migration_barrier_eV": {"r²SCAN": 1.22, "PBEsol": 1.23, "RPBE": 1.11}}}, {"defect": "Ti as an interstitial, or on a site beside an interstitial Rh atom", "searched": {"PET-MAD": {"starts": 148, "forms": 29, "paths": 929}, "r²SCAN": {"forms": 7, "paths": 8, "further_tops_looked_at": 13}}, "forms": [{"form": "A", "Ti": {"height_A": 0.61, "neighbours_A": {"Rh": [2.27, 2.28, 2.32, 2.44, 2.46, 2.49, 2.5, 2.75, 2.81]}, "next_atom_beyond_those_A": 3.37, "Voronoi_volume_A3": 11.8, "from_the_nearest_Rh_site_A": 1.95, "Bader_charge_e": 1.4}, "over_the_lowest_form_eV": {"r²SCAN": 0.0}}, {"form": "B", "Ti": {"height_A": 0.67, "neighbours_A": {"Rh": [2.33, 2.35, 2.45, 2.53, 2.55, 2.64, 2.76, 2.92]}, "next_atom_beyond_those_A": 2.95, "Voronoi_volume_A3": 13.9, "from_the_nearest_Rh_site_A": 0.65, "Bader_charge_e": 1.51}, "Rh_atom_farthest_off_a_site": {"height_A": 0.28, "neighbours_A": {"Rh": [2.33, 2.33, 2.47, 2.53, 2.55, 2.61, 2.79, 2.88], "Ti": [2.35]}, "next_atom_beyond_those_A": 3.3, "Voronoi_volume_A3": 12.8, "from_the_nearest_Rh_site_A": 1.73}, "Ti_to_that_A": 2.35, "host_atoms_well_off_their_sites": 1, "over_the_lowest_form_eV": {"r²SCAN": 0.38}}, {"form": "C", "Ti": {"height_A": 0.24, "neighbours_A": {"Rh": [2.44, 2.45, 2.47, 2.52, 2.59, 2.63, 2.84, 2.89, 2.9, 2.93, 2.94]}, "next_atom_beyond_those_A": 3.45, "Voronoi_volume_A3": 14.3, "from_the_nearest_Rh_site_A": 0.57, "Bader_charge_e": 1.53}, "Rh_atom_farthest_off_a_site": {"height_A": 0.58, "neighbours_A": {"Rh": [2.28, 2.36, 2.45, 2.5, 2.54, 2.65, 2.76, 2.82, 2.99], "Ti": [2.45]}, "next_atom_beyond_those_A": 3.66, "Voronoi_volume_A3": 12.6, "from_the_nearest_Rh_site_A": 1.78}, "Ti_to_that_A": 2.45, "host_atoms_well_off_their_sites": 1, "over_the_lowest_form_eV": {"r²SCAN": 0.62}}, {"form": "D", "Ti": {"height_A": 0.46, "neighbours_A": {"Rh": [2.58, 2.61, 2.63, 2.65, 2.68, 2.69, 2.71, 2.71, 2.72, 2.74]}, "next_atom_beyond_those_A": 3.17, "Voronoi_volume_A3": 14.8, "from_the_nearest_Rh_site_A": 0.1, "Bader_charge_e": 1.54}, "Rh_atom_farthest_off_a_site": {"height_A": 0.57, "neighbours_A": {"Rh": [2.33, 2.35, 2.35, 2.48, 2.49, 2.53, 2.55, 2.62, 2.91]}, "next_atom_beyond_those_A": 3.35, "Voronoi_volume_A3": 12.4, "from_the_nearest_Rh_site_A": 1.94}, "Ti_to_that_A": 4.52, "host_atoms_well_off_their_sites": 1, "over_the_lowest_form_eV": {"r²SCAN": 0.63}}], "lowest_form_over_the_lowest_state_of_Ti_here_eV": {"r²SCAN": 2.37, "PBEsol": 2.51, "RPBE": 2.2}, "main_hops": [{"hop": 1, "between_forms": ["A", "B"], "atoms_that_move_A": [["Ti", 1.61], ["Rh", 1.48]], "Ti_at_the_top": {"height_A": 0.71, "neighbours_A": {"Rh": [2.22, 2.31, 2.37, 2.44, 2.54, 2.68, 2.7]}, "next_atom_beyond_those_A": 2.84, "Voronoi_volume_A3": 13.2, "Bader_charge_e": 1.45}, "top_over_its_two_ends_eV": {"r²SCAN": [0.53, 0.15]}, "top_over_the_lowest_form_eV": {"r²SCAN": 0.53}}, {"hop": 2, "between_forms": ["A", "B"], "atoms_that_move_A": [["Ti", 2.0], ["Rh", 1.56]], "Ti_at_the_top": {"height_A": 0.24, "neighbours_A": {"Rh": [2.2, 2.25, 2.41, 2.42, 2.42]}, "next_atom_beyond_those_A": 3.0, "Voronoi_volume_A3": 13.6, "Bader_charge_e": 1.46}, "top_over_its_two_ends_eV": {"r²SCAN": [0.61, 0.23]}, "top_over_the_lowest_form_eV": {"r²SCAN": 0.61}}, {"hop": 3, "between_forms": ["A", "C"], "atoms_that_move_A": [["Ti", 1.85], ["Rh", 1.8]], "Ti_at_the_top": {"height_A": 0.11, "neighbours_A": {"Rh": [2.32, 2.36, 2.36, 2.52, 2.6, 2.62, 2.69]}, "next_atom_beyond_those_A": 3.03, "Voronoi_volume_A3": 13.8, "Bader_charge_e": 1.5}, "top_over_its_two_ends_eV": {"r²SCAN": [0.63, 0.02]}, "top_over_the_lowest_form_eV": {"r²SCAN": 0.63}}, {"hop": 4, "between_forms": ["D", "C"], "atoms_that_move_A": [["Rh", 2.22], ["Rh", 1.95], ["Rh", 1.74]], "Rh_at_the_top": {"height_A": 2.27, "neighbours_A": {"Rh": [2.33, 2.38, 2.44, 2.46, 2.55, 2.65]}, "next_atom_beyond_those_A": 3.02, "Voronoi_volume_A3": 14.4, "Bader_charge_e": 0.02}, "top_over_its_two_ends_eV": {"r²SCAN": [0.35, 0.36]}, "top_over_the_lowest_form_eV": {"r²SCAN": 0.98}}, {"hop": 5, "between_forms": ["D", "B"], "atoms_that_move_A": [["Rh", 2.16], ["Rh", 2.09]], "Rh_at_the_top": {"height_A": 0.61, "neighbours_A": {"Rh": [2.26, 2.37, 2.4, 2.51, 2.56, 2.56, 2.68, 2.79]}, "next_atom_beyond_those_A": 2.94, "Voronoi_volume_A3": 13.2, "Bader_charge_e": -0.0}, "top_over_its_two_ends_eV": {"r²SCAN": [0.39, 0.64]}, "top_over_the_lowest_form_eV": {"r²SCAN": 1.02}}], "lowest_route_along_[1-10]": {"hops_in_a_repeat": 2, "repeat_A": {"[1-10]": 2.69, "[11-1]": 0.0}, "highest_hop": 2, "migration_barrier_eV": {"r²SCAN": 0.61, "PBEsol": 0.6, "RPBE": 0.53}}, "lowest_route_along_[11-1]": {"hops_in_a_repeat": 8, "repeat_A": {"[1-10]": 0.0, "[11-1]": 6.58}, "highest_hop": 5, "migration_barrier_eV": {"r²SCAN": 1.02, "PBEsol": 1.05, "RPBE": 0.87}}}], "result": {"in the perfect crystal": {"carried_in_r²SCAN_by": "Ti in place of Rh, with one Rh vacancy", "activation_energy_eV": {"r²SCAN": 3.72, "PBEsol": 4.07, "RPBE": 3.46}}, "along [1-10]": {"carried_in_r²SCAN_by": "Ti in place of Rh, with one Rh vacancy", "activation_energy_eV": {"r²SCAN": 2.64, "PBEsol": 2.82, "RPBE": 2.41}}, "along [11-1]": {"carried_in_r²SCAN_by": "Ti in place of Rh, with one Rh vacancy", "activation_energy_eV": {"r²SCAN": 2.66, "PBEsol": 2.84, "RPBE": 2.45}}, "segregation_energy_eV_negative_if_bound": {"r²SCAN": -0.09, "PBEsol": -0.09, "RPBE": -0.08}, "easiest_top_over_the_lowest_state_in_the_perfect_crystal_eV": {"r²SCAN": 2.54, "PBEsol": 2.73, "RPBE": 2.32}, "easiest_direction_less_the_perfect_crystal_eV": {"r²SCAN": -1.09, "PBEsol": -1.25, "RPBE": -1.05}, "agreement": "The methods agree on the sign. In r²SCAN, PBEsol and RPBE the activation energy is lower along the boundary. They span 0.20 eV, or 16% of the largest.", "with_the_segregation_energy_counted": {"about": "That difference plus the segregation energy is the change in the activation energy of the flux of Ti, while it's dilute and in equilibrium with the perfect crystal. A strongly bound one soon fills its sites, and then gains less.", "easiest_direction_less_the_perfect_crystal_eV": {"r²SCAN": -1.18, "PBEsol": -1.34, "RPBE": -1.14}, "agreement": "The methods agree on the sign. In r²SCAN, PBEsol and RPBE that flux has a lower activation energy along the boundary. They span 0.20 eV, or 15% of the largest."}, "log10_rates": {"about": "The common logarithm of (kT/h) exp(−E/kT), per second, with that activation energy as E. The prefactor is assumed, and entropies and correlation are left out, so it may be off by a few powers of ten.", "at_100_C": {"easiest direction": {"r²SCAN": -22.8, "PBEsol": -25.2, "RPBE": -19.7, "spread": 5.5}, "perfect crystal": {"r²SCAN": -37.4, "PBEsol": -42.1, "RPBE": -33.8, "spread": 8.3}}, "at_400_C": {"easiest direction": {"r²SCAN": -6.6, "PBEsol": -8.0, "RPBE": -4.9, "spread": 3.1}, "perfect crystal": {"r²SCAN": -14.7, "PBEsol": -17.3, "RPBE": -12.8, "spread": 4.5}}}}, "structures": {"of": "Ti in place of Rh, with one Rh vacancy, at the boundary, relaxed in r²SCAN", "cell_A": [[5.3749, 6.5829, 0.0], [-5.3749, 6.5829, 0.0], [0.0, 0.0, 25.2378]], "boundary_at_z_A": 12.62, "symbols": "Rh Rh Rh Rh Rh Rh Rh Rh Rh Rh Rh Rh Rh Rh Rh Rh Rh Rh Rh Rh Rh Rh Rh Rh Rh Rh Rh Rh Rh Rh Rh Rh Rh Rh Rh Rh Rh Rh Rh Rh Rh Rh Rh Rh Rh Rh Rh Rh Rh Rh Rh Rh Rh Rh Rh Rh Rh Rh Rh Rh Rh Rh Rh Rh Rh Rh Rh Rh Rh Rh Rh Rh Rh Rh Rh Rh Rh Rh Rh Rh Rh Rh Rh Rh Rh Rh Rh Rh Rh Rh Rh Rh Rh Rh Rh Rh Rh Rh Rh Rh Rh Rh Rh Rh Rh Rh Rh Rh Rh Rh Rh Rh Rh Rh Rh Rh Rh Rh Rh Rh Rh Rh Rh Rh Rh Rh Ti", "lowest_form_A": [[-2.02, 8.16, 0.53], [-0.67, 12.62, 1.35], [-2.02, 10.4, 1.97], [-2.02, 7.1, 23.27], [-0.67, 9.33, 23.89], [-2.02, 11.45, 24.7], [0.67, 1.58, 0.53], [2.02, 6.04, 1.35], [0.67, 3.81, 1.97], [0.67, 0.52, 23.27], [2.02, 2.74, 23.89], [0.67, 4.87, 24.7], [0.67, 8.16, 0.53], [2.02, 12.62, 1.35], [0.67, 10.4, 1.97], [0.67, 7.1, 23.27], [2.02, 9.33, 23.89], [0.67, 11.45, 24.7], [3.36, 8.16, 0.53], [4.7, 12.62, 1.35], [3.36, 10.4, 1.97], [3.36, 7.1, 23.27], [4.7, 9.33, 23.89], [3.36, 11.45, 24.7], [-0.67, 8.24, 2.82], [-2.02, 12.61, 3.66], [-0.67, 10.43, 4.35], [-2.02, 8.22, 5.15], [-0.68, 12.64, 5.98], [-2.02, 10.44, 6.67], [-0.67, 8.25, 7.48], [-0.68, 10.47, 8.96], [-2.02, 8.25, 9.81], [-0.66, 12.71, 10.7], [-2.02, 10.45, 11.24], [-0.68, 8.32, 12.09], [-0.68, 11.54, 13.15], [-2.02, 7.06, 13.91], [-0.67, 9.3, 14.59], [-2.02, 11.48, 15.42], [-0.67, 7.1, 16.22], [-2.02, 9.29, 16.94], [-0.67, 11.49, 17.74], [-2.02, 7.1, 18.54], [-0.67, 9.31, 19.28], [-2.02, 11.5, 20.07], [-0.67, 7.11, 20.89], [-2.02, 9.3, 21.59], [-0.67, 11.51, 22.42], [2.02, 1.65, 2.82], [0.66, 6.03, 3.63], [2.01, 3.85, 4.35], [0.67, 1.66, 5.16], [2.02, 6.05, 5.98], [0.68, 3.87, 6.68], [2.01, 1.66, 7.48], [0.69, 6.06, 8.31], [2.02, 3.89, 8.96], [0.65, 1.65, 9.83], [2.0, 6.13, 10.7], [0.68, 3.85, 11.24], [2.02, 1.74, 12.09], [2.02, 4.95, 13.15], [0.66, 0.5, 13.9], [2.01, 2.72, 14.59], [0.66, 4.89, 15.4], [2.01, 0.52, 16.22], [0.67, 2.71, 16.94], [2.01, 4.91, 17.74], [0.67, 0.52, 18.55], [2.02, 2.72, 19.28], [0.67, 4.92, 20.08], [2.01, 0.53, 20.89], [0.67, 2.72, 21.59], [2.01, 4.93, 22.42], [2.02, 8.23, 2.82], [0.68, 12.62, 3.64], [2.01, 10.42, 4.34], [0.67, 8.24, 5.16], [2.01, 12.63, 5.97], [0.66, 10.46, 6.68], [2.02, 8.24, 7.49], [0.66, 12.64, 8.31], [2.02, 10.45, 9.02], [0.69, 8.23, 9.83], [2.04, 12.64, 10.67], [0.66, 10.43, 11.25], [2.04, 8.43, 12.09], [2.05, 11.5, 13.08], [0.68, 7.08, 13.9], [2.01, 9.3, 14.6], [0.68, 11.48, 15.4], [2.01, 7.1, 16.23], [0.67, 9.29, 16.94], [2.02, 11.49, 17.75], [0.67, 7.1, 18.55], [2.01, 9.31, 19.28], [0.67, 11.5, 20.08], [2.02, 7.11, 20.89], [0.67, 9.3, 21.59], [2.02, 11.51, 22.42], [4.7, 8.23, 2.82], [3.36, 12.61, 3.65], [4.7, 10.42, 4.34], [3.36, 8.23, 5.17], [4.7, 12.63, 5.97], [3.36, 10.43, 6.69], [4.69, 8.24, 7.49], [3.36, 12.62, 8.32], [4.69, 10.45, 9.02], [3.36, 8.3, 9.84], [4.67, 12.64, 10.67], [4.68, 8.43, 12.09], [4.66, 11.5, 13.08], [3.36, 7.1, 13.9], [4.7, 9.3, 14.6], [3.36, 11.47, 15.39], [4.7, 7.1, 16.23], [3.36, 9.3, 16.95], [4.7, 11.49, 17.75], [3.36, 7.1, 18.55], [4.7, 9.31, 19.28], [3.36, 11.5, 20.08], [4.7, 7.11, 20.89], [3.36, 9.3, 21.59], [4.7, 11.51, 22.42], [-2.02, 12.67, 8.4]], "top_of_the_easiest_route_A": [[-2.02, 8.16, 0.53], [-0.67, 12.62, 1.35], [-2.02, 10.4, 1.97], [-2.02, 7.1, 23.27], [-0.67, 9.33, 23.89], [-2.02, 11.45, 24.7], [0.67, 1.58, 0.53], [2.02, 6.04, 1.35], [0.67, 3.81, 1.97], [0.67, 0.52, 23.27], [2.02, 2.74, 23.89], [0.67, 4.87, 24.7], [0.67, 8.16, 0.53], [2.02, 12.62, 1.35], [0.67, 10.4, 1.97], [0.67, 7.1, 23.27], [2.02, 9.33, 23.89], [0.67, 11.45, 24.7], [3.36, 8.16, 0.53], [4.7, 12.62, 1.35], [3.36, 10.4, 1.97], [3.36, 7.1, 23.27], [4.7, 9.33, 23.89], [3.36, 11.45, 24.7], [-0.68, 8.23, 2.82], [-2.02, 12.6, 3.65], [-0.68, 10.42, 4.35], [-2.03, 8.23, 5.16], [-0.69, 12.62, 5.96], [-2.02, 10.41, 6.68], [-0.7, 8.2, 7.5], [-2.03, 12.61, 8.29], [-0.7, 10.43, 9.02], [-2.06, 8.22, 9.85], [-2.0, 10.4, 11.36], [-0.7, 8.27, 12.09], [-2.0, 7.09, 13.97], [-0.66, 9.36, 14.56], [-1.96, 11.51, 15.39], [-0.66, 7.14, 16.26], [-2.0, 9.32, 16.92], [-0.65, 11.51, 17.75], [-2.01, 7.12, 18.56], [-0.66, 9.32, 19.28], [-2.0, 11.51, 20.08], [-0.67, 7.12, 20.88], [-2.01, 9.31, 21.59], [-0.67, 11.52, 22.42], [2.01, 1.64, 2.82], [0.66, 6.02, 3.65], [2.01, 3.83, 4.35], [0.66, 1.64, 5.16], [1.98, 6.03, 5.94], [0.67, 3.83, 6.7], [1.99, 1.64, 7.5], [0.65, 6.03, 8.3], [2.02, 3.86, 9.01], [0.64, 1.62, 9.85], [2.0, 6.04, 10.65], [0.69, 3.8, 11.29], [1.9, 1.61, 12.21], [2.05, 5.01, 13.16], [-0.07, -0.6, 12.98], [2.02, 2.75, 14.59], [0.71, 4.92, 15.43], [2.02, 0.54, 16.2], [0.69, 2.72, 16.93], [2.04, 4.92, 17.75], [0.69, 0.53, 18.55], [2.03, 2.74, 19.27], [0.69, 4.93, 20.07], [2.02, 0.54, 20.9], [0.68, 2.73, 21.59], [2.02, 4.93, 22.42], [2.01, 8.23, 2.82], [0.66, 12.6, 3.65], [2.0, 10.41, 4.35], [0.65, 8.23, 5.16], [2.01, 12.62, 5.94], [0.65, 10.41, 6.69], [1.99, 8.22, 7.5], [0.64, 12.61, 8.31], [1.96, 10.45, 9.01], [0.65, 8.23, 9.83], [1.95, 12.62, 10.69], [0.62, 10.43, 11.4], [2.01, 8.28, 12.09], [2.17, 11.51, 13.2], [0.68, 7.12, 13.97], [2.03, 9.34, 14.6], [0.7, 11.52, 15.4], [2.03, 7.13, 16.27], [0.68, 9.33, 16.94], [2.03, 11.51, 17.75], [0.68, 7.13, 18.56], [2.03, 9.32, 19.28], [0.68, 11.52, 20.08], [2.03, 7.12, 20.88], [0.68, 9.31, 21.59], [2.02, 11.52, 22.42], [4.7, 8.23, 2.82], [3.35, 12.6, 3.65], [4.69, 10.41, 4.36], [3.34, 8.23, 5.17], [4.68, 12.62, 5.97], [3.34, 10.42, 6.7], [4.68, 8.21, 7.49], [3.32, 12.62, 8.31], [4.69, 10.42, 9.0], [3.33, 8.22, 9.82], [4.67, 12.63, 10.66], [3.36, 10.4, 11.26], [4.68, 8.34, 12.15], [4.77, 11.57, 13.14], [3.32, 7.14, 13.99], [4.75, 9.32, 14.61], [3.39, 11.51, 15.45], [4.74, 7.11, 16.19], [3.38, 9.31, 16.95], [4.72, 11.52, 17.76], [3.38, 7.12, 18.55], [4.72, 9.32, 19.27], [3.37, 11.51, 20.07], [4.71, 7.12, 20.9], [3.37, 9.31, 21.59], [4.71, 11.52, 22.41], [-0.75, 12.65, 10.63]]}, "run_times": ["search for forms and paths on the learned potential PET-MAD, 22 runs (107 to 129 atoms): 2 to 2,741 s each on 8 vCPUs (AMD EPYC, Intel Xeon).", "search for forms and paths on the learned potential PET-MAD, 2 runs (127 to 129 atoms): 1,148 to 3,817 s each on 16 vCPUs (AMD EPYC).", "force constants on the learned potential PET-MAD, from which DFT's optimiser starts, 19 runs (127 to 129 atoms): 34 to 143 s each on 8 vCPUs (AMD EPYC, Intel Xeon).", "r²SCAN relaxations of forms, paths and saddles in the DFT code, 26 runs (127 to 129 atoms): 14 to 106 s each on one H100.", "r²SCAN single point, with a search for lower electronic states, in the DFT code, 31 runs (107 to 129 atoms): 35 to 63 s each on one H100.", "PBEsol stresses of the perfect crystal, for its lattice, in the DFT code (1 atoms): 6 s on 16 vCPUs (AMD EPYC).", "PBEsol single point, with a search for lower electronic states, in the DFT code, 10 runs (127 to 129 atoms): 22 to 34 s each on one H100.", "RPBE stresses of the perfect crystal, for its lattice, in the DFT code (1 atoms): 5 s on 16 vCPUs (AMD EPYC).", "RPBE single point, with a search for lower electronic states, in the DFT code, 10 runs (127 to 129 atoms): 22 to 42 s each on one H100.", "r²SCAN single point, with a search for lower electronic states, in the DFT code, 2 runs (108 to 128 atoms): 39 to 41 s each on one H200.", "PBEsol single point, with a search for lower electronic states, in the DFT code (128 atoms): 24 s on one H200.", "RPBE single point, with a search for lower electronic states, in the DFT code (128 atoms): 21 s on one H200.", "r²SCAN relaxations of forms, paths and saddles in the DFT code, 8 runs (107 to 108 atoms): 239 to 1,848 s each on 8 vCPUs (AMD EPYC, Intel Xeon).", "PBEsol single point, with a search for lower electronic states, in the DFT code, 5 runs (107 to 108 atoms): 139 to 743 s each on 8 vCPUs (AMD EPYC, Intel Xeon).", "RPBE single point, with a search for lower electronic states, in the DFT code, 5 runs (107 to 108 atoms): 259 to 891 s each on 8 vCPUs (AMD EPYC, Intel Xeon)."]}